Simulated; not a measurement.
{"material": "P6₃mc AlN(11-20) on Fm-3m Cs₂ZrCl₆(100)", "family": "junctions of semiconductors and insulators", "design": {"substrate": "Cs2ZrCl6", "film": "AlN", "fit": 1}, "method": "One abrupt interface between two stoichiometric slabs in vacuum, at 0 K, with the film strained to the substrate. Indices are on the axes of each space group's standard setting. Each crystal was relaxed beforehand in r²SCAN+rVV10 in VASP. The learned potential PET-MAD ranked its faces and endings, and with D3 chose the arrangement, and but for magnetic metals and some other magnets set the film's thinning and inner displacements and each slab's far face, which DFT holds as they are. r²SCAN+rVV10 in our DFT code (PAW, 480 eV, dipole correction) relaxed up to 6 Å on each side of the interface, and the same atoms of each slab alone, for up to three pairs of endings. The values are those of the pair with the highest work of separation less the cost of its two cuts, which is the potential's less what the bare slabs gain in DFT. Band edges are those of the unstrained bulk crystals in HSE06, plus any spin–orbit shift from r²SCAN in VASP, lined up by the atoms' potentials in each slab's middle, and followed to the interface along any field there.", "check_against_measurements": {"summary": "The valence offsets were compared with published measurements on 103 pairs, whatever face was measured, and the conduction offsets on 40, many of them derived from measured gaps. They were 0.91 and 0.93 eV off (root mean square). Half of the valence offsets were within 0.38 eV, but 19 missed by over 1 eV, and the worst by 3.9 eV. Sorted afterwards, those with a face that is said to be made neutral by a partly filled plane, or with a warning of a field, did no better than predicting no change, and those with a gap of over 6 eV were about 1.2 eV off. The work and the dipole are unchecked. About a fifth of the library was added after this comparison: most of its magnets, ordered alloys and semimetals, every crystal of over 24 atoms, and those with Pr, Nd or a noble gas.", "properties": {"valence offset": {"bar": "missed, with a mean error in a change of 0.92 eV, against a bar of 0.35 and 1.76 for predicting no change", "least_change_taken_as_resolved": "0.95 eV"}, "conduction offset": {"bar": "missed, with a mean error in a change of 0.70 eV, against a bar of 0.35 and 1.42 for predicting no change", "least_change_taken_as_resolved": "0.95 eV"}}}, "known_limit": "Our DFT code often warns that a k-mesh, which is shifted off Γ, lacks the crystal's symmetry. For 107 bulk crystals with that warning, the HSE06 gaps were within 0.1 eV of VASP's. Its effect on the slabs is untested.", "warnings": ["Nothing tests how far the two crystals would react in time, or whether this interface could be grown. Other faces, endings or oxygen contents can give very different values."], "caution": "Some of these results are doubtful; see the notes after them.", "substrate": {"formula": "Cs2ZrCl6", "space_group": "Fm-3m", "lattice_lengths_A": [10.317, 10.317, 10.317], "face": "(100)", "cells_in_the_ending": 1, "outer_planes_before_relaxing": "CsCl, ZrCl₄ at 2.6 Å (the cut goes through a plane of Cs₂Cl₂, and leaves it partly filled, with CsCl)", "on_the_relaxed_bare_face": "each element's outermost atom lies at a depth of 0.0 Å for Cl, 0.2 Å for Cs and 2.5 Å for Zr", "hse06_gap_eV": 4.92, "r2scan_rvv10_gap_without_spin_orbit_coupling_eV": 4.04, "spin_orbit_coupling_included": true, "bare_ionisation_energy_eV": 6.62, "bare_electron_affinity_eV": 1.69}, "film": {"formula": "AlN", "space_group": "P6_3mc", "lattice_lengths_A": [3.102, 3.102, 4.972], "face": "(11-20)", "cells_in_the_ending": 1, "outer_planes_before_relaxing": "Al₂N₂, Al₂N₂ at 1.6 Å", "on_the_relaxed_bare_face": "each element's outermost atom lies at a depth of 0.0 Å for N and 0.2 Å for Al", "note": "The lattice lengths are the unstrained crystal's, and the bare levels the strained film's.", "hse06_gap_eV": 5.64, "r2scan_rvv10_gap_without_spin_orbit_coupling_eV": 4.88, "spin_orbit_coupling_included": false, "bare_ionisation_energy_eV": 6.84, "bare_electron_affinity_eV": 1.19}, "fit": "2 cells of AlN(11-20) on 1 of Cs₂ZrCl₆(100), with [1-10-1] along [011], in 53.2 Å² and 132 atoms; the film is strained by +3.8% and −4.0% in the plane and +0.6% along its normal", "values": {"valence_offset_eV": 1.32, "conduction_offset_eV": 2.04, "work_of_separation_J_per_m2": 0.27, "shortest_distance_across_A": 2.46, "interface_dipole_eV": 1.54, "alignment": "staggered (type II), with the lower conduction edge in Cs₂ZrCl₆ and the higher valence edge in AlN"}, "standard_errors": {}, "definitions": {"valence_offset_eV": "The film's valence edge less the substrate's.", "conduction_offset_eV": "The film's conduction edge less the substrate's.", "work_of_separation_J_per_m2": "The energy to part the interface into two relaxed slabs, with the film still strained.", "shortest_distance_across_A": "The shortest distance between an atom of the substrate and one of the film.", "interface_dipole_eV": "How far joining raises the film's levels against the substrate's, from where a common vacuum level puts them."}, "search": ["the learned potential PET-MAD, with D3's dispersion, relaxed 32 placings, and has a work of separation of 0.27 J/m² for this one", "Cs₂ZrCl₆ ends, before relaxing and in one cell of its face, in CsCl, ZrCl₄ at 2.6 Å (the cut goes through a plane of Cs₂Cl₂, and leaves it partly filled, with CsCl)", "AlN ends, before relaxing and in one cell of its face, in Al₂N₂, Al₂N₂ at 1.6 Å"], "other_endings": [], "bonding": "shortest distance across 2.46 Å (Al–Cl, the film's atom first); contacts within 1.17 times their covalent radii and 0.7 Å of both atoms' shortest: Al–Cl 1.9 per nm² at 2.46 Å, Al–Cs 1.9 per nm² at 3.16 Å, N–Cs 5.6 per nm² at 3.58–3.68 Å", "structure": {"cell_A": [[7.295, 0.0, 0.0], [0.0, 7.295, 0.0], [0.0, 0.0, 53.76]], "symbols": "Cs Cl Zr Cl Cl Cl Cl Cl Cs Cs Cl Zr Cl Cl Cl Cl Cl Cs Cs Cl Zr Cl Cl Cl Cl Cl Cs Cs Cl Zr Cl Cl Cl Cl Cl Cs Al Al N N Al Al N N Al Al N N Al Al N N Al Al N N Al Al N N Al Al N N Al Al N N Al Al N N Al Al N N Al Al N N Al Al N N Al Al N N Al Al N N Al Al N N Al Al N N Al Al N N Al Al N N Al Al N N Al Al N N Al Al N N Al Al N N Al Al N N Al Al N N", "substrate_atoms": 36, "positions_from_the_learned_potential_A": [[3.63, 7.29, 7.17], [3.64, 3.64, 6.93], [3.65, 3.65, 9.42], [1.9, 5.39, 9.45], [5.39, 1.89, 9.44], [1.91, 1.89, 9.45], [5.39, 5.4, 9.44], [3.65, 3.65, 11.9], [0.01, 3.65, 12.03], [3.65, 7.29, 12.08], [7.29, 7.29, 12.19], [0.0, 0.0, 14.66], [5.55, 1.75, 14.66], [1.75, 5.55, 14.66], [5.55, 5.55, 14.66], [1.75, 1.75, 14.66], [0.0, 0.0, 17.13], [3.65, 0.0, 17.24], [7.3, 3.65, 17.24], [3.65, 3.65, 17.34], [3.65, 3.65, 19.82], [1.9, 5.4, 19.82], [5.4, 1.9, 19.82], [1.9, 1.9, 19.82], [5.4, 5.4, 19.82], [3.63, 3.66, 22.3], [0.01, 3.66, 22.36], [3.64, 7.28, 22.42], [0.02, 7.26, 22.53], [7.25, 0.04, 24.96], [5.53, 1.79, 24.86], [1.72, 5.64, 25.13], [5.53, 5.59, 25.01], [1.72, 1.75, 24.98], [6.94, 0.24, 27.56], [0.01, 3.57, 27.16], [5.42, 6.59, 46.67], [2.59, 5.77, 46.67], [6.78, 0.43, 46.83], [3.73, 7.14, 46.83], [7.26, 4.58, 45.34], [0.58, 0.32, 45.34], [1.35, 5.92, 45.3], [1.92, 1.7, 45.3], [5.45, 6.41, 43.72], [2.41, 5.8, 43.72], [6.84, 0.46, 43.74], [3.75, 7.19, 43.74], [7.28, 4.58, 42.18], [0.59, 0.34, 42.18], [1.36, 5.93, 42.18], [1.93, 1.71, 42.18], [5.46, 6.4, 40.62], [2.41, 5.81, 40.62], [6.83, 0.46, 40.62], [3.76, 7.18, 40.62], [7.28, 4.58, 39.06], [0.58, 0.34, 39.06], [1.36, 5.93, 39.06], [1.94, 1.71, 39.06], [5.46, 6.4, 37.5], [2.41, 5.81, 37.5], [6.83, 0.46, 37.5], [3.76, 7.18, 37.5], [7.28, 4.58, 35.94], [0.58, 0.34, 35.94], [1.36, 5.93, 35.94], [1.94, 1.71, 35.94], [5.46, 6.41, 34.39], [2.41, 5.81, 34.39], [6.83, 0.46, 34.38], [3.76, 7.18, 34.39], [7.28, 4.58, 32.88], [0.58, 0.33, 32.81], [1.36, 5.93, 32.83], [1.93, 1.71, 32.83], [5.43, 6.43, 31.24], [2.41, 5.81, 31.24], [6.83, 0.45, 31.21], [3.74, 7.19, 31.26], [7.25, 4.83, 30.06], [0.71, 0.3, 29.7], [1.35, 5.89, 29.75], [1.89, 1.68, 29.71], [1.77, 2.94, 46.67], [6.23, 2.13, 46.67], [3.14, 4.08, 46.83], [0.08, 3.49, 46.83], [3.61, 0.93, 45.34], [4.23, 3.96, 45.34], [4.99, 2.27, 45.3], [5.57, 5.35, 45.3], [1.81, 2.76, 43.72], [6.06, 2.16, 43.72], [3.19, 4.1, 43.74], [0.1, 3.54, 43.74], [3.63, 0.93, 42.18], [4.23, 3.98, 42.18], [5.0, 2.28, 42.18], [5.58, 5.35, 42.18], [1.81, 2.76, 40.62], [6.06, 2.16, 40.62], [3.18, 4.11, 40.62], [0.11, 3.53, 40.62], [3.64, 0.93, 39.06], [4.23, 3.98, 39.06], [5.01, 2.29, 39.06], [5.58, 5.36, 39.06], [1.81, 2.76, 37.5], [6.06, 2.16, 37.5], [3.18, 4.11, 37.5], [0.11, 3.53, 37.5], [3.64, 0.93, 35.94], [4.23, 3.98, 35.94], [5.01, 2.29, 35.94], [5.58, 5.36, 35.94], [1.81, 2.75, 34.39], [6.06, 2.15, 34.39], [3.18, 4.11, 34.39], [0.11, 3.52, 34.4], [3.63, 0.94, 32.85], [4.23, 3.98, 32.85], [5.01, 2.28, 32.83], [5.58, 5.37, 32.83], [1.79, 2.74, 31.23], [6.05, 2.13, 31.22], [3.16, 4.1, 31.29], [0.1, 3.51, 31.31], [3.59, 1.13, 29.89], [4.4, 3.96, 29.93], [4.96, 2.27, 29.72], [5.55, 5.31, 29.76]], "relaxed_positions_A": [[3.63, 7.29, 7.17], [3.64, 3.64, 6.93], [3.65, 3.65, 9.42], [1.9, 5.39, 9.45], [5.39, 1.89, 9.44], [1.91, 1.89, 9.45], [5.39, 5.4, 9.44], [3.65, 3.65, 11.9], [0.01, 3.65, 12.03], [3.65, 7.29, 12.08], [7.29, 7.29, 12.19], [0.0, 0.0, 14.66], [5.55, 1.75, 14.66], [1.75, 5.55, 14.66], [5.55, 5.55, 14.66], [1.75, 1.75, 14.66], [0.0, 0.0, 17.13], [3.65, 0.0, 17.24], [7.3, 3.65, 17.24], [3.65, 3.65, 17.34], [3.65, 3.65, 19.82], [1.9, 5.4, 19.82], [5.4, 1.9, 19.82], [1.9, 1.9, 19.82], [5.4, 5.4, 19.82], [3.64, 3.66, 22.29], [0.01, 3.65, 22.38], [3.62, 7.28, 22.42], [0.01, 7.26, 22.5], [7.25, 0.01, 24.95], [5.52, 1.77, 24.82], [1.71, 5.59, 25.08], [5.52, 5.56, 24.96], [1.73, 1.73, 24.96], [6.97, 0.19, 27.51], [-0.04, 3.53, 27.17], [5.42, 6.59, 46.7], [2.59, 5.78, 46.69], [6.79, 0.44, 46.86], [3.73, 7.14, 46.86], [7.27, 4.58, 45.36], [0.58, 0.32, 45.36], [1.35, 5.93, 45.33], [1.93, 1.7, 45.33], [5.46, 6.41, 43.75], [2.41, 5.81, 43.75], [6.84, 0.46, 43.77], [3.76, 7.19, 43.77], [7.29, 4.59, 42.2], [0.59, 0.34, 42.2], [1.36, 5.94, 42.2], [1.94, 1.71, 42.21], [5.46, 6.41, 40.65], [2.41, 5.81, 40.65], [6.83, 0.47, 40.65], [3.76, 7.18, 40.65], [7.29, 4.59, 39.09], [0.59, 0.34, 39.09], [1.36, 5.94, 39.09], [1.94, 1.71, 39.09], [5.46, 6.41, 37.53], [2.41, 5.81, 37.53], [6.83, 0.47, 37.53], [3.76, 7.18, 37.53], [7.29, 4.59, 35.97], [0.59, 0.34, 35.97], [1.36, 5.94, 35.97], [1.94, 1.71, 35.97], [5.46, 6.41, 34.41], [2.41, 5.81, 34.41], [6.84, 0.46, 34.4], [3.76, 7.19, 34.41], [7.28, 4.59, 32.89], [0.59, 0.34, 32.82], [1.37, 5.93, 32.85], [1.93, 1.72, 32.84], [5.43, 6.43, 31.24], [2.42, 5.81, 31.25], [6.84, 0.45, 31.22], [3.75, 7.2, 31.27], [7.26, 4.83, 30.05], [0.73, 0.3, 29.73], [1.36, 5.89, 29.75], [1.9, 1.7, 29.7], [1.78, 2.94, 46.7], [6.24, 2.13, 46.69], [3.14, 4.08, 46.86], [0.08, 3.5, 46.86], [3.62, 0.94, 45.36], [4.23, 3.97, 45.36], [5.0, 2.28, 45.33], [5.58, 5.35, 45.33], [1.81, 2.77, 43.75], [6.06, 2.16, 43.75], [3.19, 4.11, 43.77], [0.11, 3.54, 43.77], [3.64, 0.94, 42.2], [4.24, 3.99, 42.2], [5.01, 2.29, 42.2], [5.58, 5.36, 42.21], [1.82, 2.76, 40.65], [6.06, 2.17, 40.65], [3.19, 4.11, 40.65], [0.12, 3.54, 40.65], [3.64, 0.94, 39.09], [4.24, 3.99, 39.09], [5.01, 2.29, 39.09], [5.59, 5.36, 39.09], [1.82, 2.76, 37.53], [6.06, 2.17, 37.53], [3.19, 4.11, 37.53], [0.12, 3.54, 37.53], [3.64, 0.94, 35.97], [4.24, 3.99, 35.97], [5.01, 2.29, 35.97], [5.59, 5.36, 35.97], [1.81, 2.76, 34.4], [6.06, 2.16, 34.4], [3.19, 4.11, 34.41], [0.11, 3.53, 34.42], [3.63, 0.95, 32.86], [4.24, 3.98, 32.86], [5.02, 2.28, 32.84], [5.58, 5.38, 32.84], [1.79, 2.75, 31.24], [6.06, 2.14, 31.23], [3.17, 4.1, 31.3], [0.1, 3.52, 31.32], [3.6, 1.13, 29.88], [4.41, 3.97, 29.93], [4.98, 2.28, 29.71], [5.56, 5.32, 29.76]], "largest_force_eV_per_A": 0.051}, "notes_on_the_results": {"warnings": ["Cs₂ZrCl₆'s bare levels, and so the dipole, are those of its partly filled plane, and may be far from a real surface's. So may the line-up, where the crystals hardly bond."]}, "run_times": ["structure search with the learned potential PET-MAD and D3 (132 atoms): 227 s on 16 vCPUs (AMD EPYC).", "r²SCAN+rVV10 potentials and edges of a bulk crystal in our DFT code, 2 runs (4 to 9 atoms): 4 to 8 s each on 16 vCPUs (AMD EPYC).", "HSE06 band edges of a bulk crystal in our DFT code, 2 runs (4 to 9 atoms): 8 to 10 s each on 16 vCPUs (AMD EPYC, Intel Xeon).", "r²SCAN+rVV10 relaxation of a slab in our DFT code, 3 runs (36 to 132 atoms): 18 to 172 s each on 16 vCPUs (AMD EPYC, Intel Xeon).", "r²SCAN+rVV10 single point of a slab in our DFT code, 3 runs (36 to 132 atoms): 19 to 201 s each on 16 vCPUs (AMD EPYC, Intel Xeon)."]}